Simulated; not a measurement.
{"property": "structure and energy of a dislocation's core", "host": "Ge", "host_structure": "diamond-cubic", "dislocation": "Lomer edge dislocation", "burgers_vector": "1/2⟨110⟩, 4.02 Å long", "line": "⟨110⟩", "glide_plane": "{001}", "form": "another bonding, which relaxed from the start '6/8 ring', split or spread over 8 Å (rings as seen along the line)", "series": "The Lomer edge dislocation by host and by form, and the dislocations of Ge.", "cell": "A periodic cell of 280 atoms, 8.0 Å long along the line, has two straight dislocations of opposite sign. Each lies 16 Å from the nearest other, and the cell was strained to cancel its mean stress, except along the line.", "method": "Plane-wave PAW DFT, at 0 K, with no vibrations or spin–orbit coupling. Every run has a cutoff of 330 eV (the middle of its fade, and below the program's default for many elements), with the DFT code's larger frozen core for Ge, and Gaussian smearing of 0.01 eV. r²SCAN relaxed the structures, at its own lattice. The values in HSE06 and a dielectric-dependent r²SCAN hybrid (5.6% exact exchange, which is 1/ε∞ in r²SCAN) are single points on those. Each supercell's energy follows the DFT code's search for lower electronic states, magnetic ones included. Forces are under 0.005 eV/Å on a 1×1×2 k-mesh that is shifted by a quarter step. The final energies and bands are on Γ-centred meshes, of 1×1×6 in r²SCAN, and 1×1×4 in HSE06 and the dielectric-dependent r²SCAN hybrid.", "search": "Classical potentials, fitted to other crystals of this sort or to this one, relaxed 2848 starts from elasticity, some after heating. DFT relaxed 3 of their low or well-known forms. The learned potential PET-MAD then relaxed 320 random leaps from the lowest, and DFT relaxed 1 of its other forms. Only neutral cells of this period were tried.", "definition": "Energies are for each Å of one dislocation, as the mean of the two. The excess is over the same atoms in the perfect crystal, and depends on this cell. The core's energy is that less the array's anisotropic elastic energy, such that a lone dipole of width d along x has 2 E_core + 2 K ln(d/b). So it depends on the choice of b as the core's radius. The excess volume is the cell's over the crystal's for the same atoms, at the crystal's length along the line. It includes the change that would cancel the relaxation's leftover stress, by linear elasticity. Forms are compared by the core's energy, with r²SCAN's elastic energies in every method.", "known_errors": "This kind of calculation missed its check against measurements. Only 4 of 11 HSE06 level depths were within a factor of 1.5 (median error 61%), and those of partials in CdTe, ZnSe and GaN, which charge each other in these cells, were 680–850% too deep. r²SCAN matched 9 of 11 imaged forms, no better than guessing, missing AlN's edge and GaN's mixed core. Two spacings in CdTe were 1% and 11% too wide. Energies and bond lengths are unchecked. For the lowest forms of 12 partials and Lomer dislocations, a cell with 1.8 times the atoms changed the core's energy by 0.005 eV/Å (2%) on average, and the array's HSE06 gap by 0.05 eV (5%). Split and metallic cores can change several times as much. In 19 random cases, twice as many leaps from another seed found a lower form twice, by up to 0.015 eV/Å (4%), and once missed the first search's, by 0.07 eV/Å (12%). In 58 tests of r²SCAN, PBEsol and RPBE on small cells, these settings gave forces within 0.5% of those at 600 eV with the default cores.", "doubts": ["Some of these results are doubtful; see the notes after them."], "excess_energy_eV_per_ang": {"r²SCAN": 1.282, "HSE06": 1.32, "dielectric-dependent r²SCAN hybrid": 1.331}, "in_r²SCAN": {"prefactor_K_eV_per_ang": 0.581, "excess_volume_ang3_per_ang": 4.7, "crystal": {"lattice_ang": {"a": 5.678}, "stiffness_GPa": {"C11": 126, "C12": 44, "C44": 67}}}, "forms": {"energy_over_r²SCAN's_lowest_form_eV_per_ang": {"5/7 ring (rings as seen along the line)": {"r²SCAN": 0.0, "HSE06": 0.0, "dielectric-dependent r²SCAN hybrid": 0.0}}, "caution": "Some of these results are doubtful; see the notes after them.", "notes_on_the_results": {"caution": ["The forms' two cores ended from 20 to 25 Å apart along x. The elastic term makes up for that only roughly: one 60° core of Si differed by 0.06 eV/Å (18%) between 17 and 21 Å."]}}, "Kohn_Sham_levels": {"about": "In eV above the perfect crystal's valence edge, as the potential at the atoms farthest from the cores places it, and at the mesh's k-points. They include the shifts from the array's strain. Where has_gap is false, bands overlap or are partly filled. bands has up to four filled and four empty ones that reach into the gap (in a magnetic cell each is one spin's), each as its lowest and highest level, its filling, and at its end nearest mid-gap its shares within 2.3 bonds of each core (where an even spread gives 0.11).", "r²SCAN": {"crystal's_gap": 0.34, "highest_filled_level": -0.04, "lowest_empty_level": -0.05, "has_gap": false}, "HSE06": {"crystal's_gap": 0.77, "highest_filled_level": -0.04, "lowest_empty_level": 0.0, "has_gap": false, "bands": [[-0.36, 0.02, 0.75, 0.13, 0.13], [-0.19, 0.4, 0.25, 0.36, 0.37], [0.0, 0.42, 0.0, 0.37, 0.37], [0.32, 0.53, 0.0, 0.28, 0.28], [0.37, 0.6, 0.0, 0.31, 0.29]]}, "dielectric-dependent r²SCAN hybrid": {"crystal's_gap": 0.59, "highest_filled_level": -0.05, "lowest_empty_level": 0.02, "has_gap": false}}, "structure_in_r²SCAN": {"about": "z is along the line, and y normal to {001}. The atoms nearest to a core are given as element, x, y and z in Å from its middle, and Löwdin charge in e (less the cell's mean). Atoms count as bonded within 1.2 times the crystal's bond.", "cell_ang": [[20.79, -19.96, -1.98], [19.68, 19.96, 2.01], [0.0, 0.0, 8.03]], "one of the two cores": {"period_ang": 8.03, "in_8.03_ang_of_line": {"rings_of_3_4_5_or_7_atoms": {"4": 2, "5": 6, "7": 4}, "atoms_without_their_four_usual_neighbours": {"Ge bonded to 3 Ge": 2, "Ge bonded to 5 Ge": 2}}, "shortest_and_longest_bonds_ang": {"Ge–Ge": [2.36, 2.75]}, "least_and_greatest_bond_angle_deg": [81, 160], "least_and_greatest_Voronoi_volume_percent_over_the_crystal's": [-8.4, 30.4], "atoms": ["Ge -1.54 1.22 8.02 -0.12", "Ge 2.04 0.16 4.01 -0.05", "Ge 2.07 0.16 8.02 -0.01", "Ge 1.24 1.85 6.03 0.00", "Ge 1.26 1.86 1.99 0.00", "Ge 1.88 -1.66 6.02 0.02", "Ge 1.88 -1.66 1.99 0.01", "Ge -2.61 -1.02 4.00 0.13", "Ge -3.14 -0.60 8.01 0.00", "Ge -0.21 -3.29 1.96 0.00", "Ge -0.21 -3.29 6.05 0.00", "Ge -3.04 1.30 4.01 -0.03", "Ge -2.54 -2.16 6.14 -0.02", "Ge -2.54 -2.16 1.87 -0.02", "Ge -2.55 2.43 1.89 -0.02", "Ge -2.57 2.43 6.12 -0.02", "Ge -0.51 3.64 2.08 0.01", "Ge -0.53 3.64 5.93 0.01", "Ge 4.50 0.89 4.01 0.00", "Ge 4.52 0.89 8.02 -0.02"]}}, "notes_on_the_results": {"doubts": ["In r²SCAN this cell has little or no gap, so its energy and structure may depend on the few k-points along the line, and a hybrid's gap or moments there can be false.", "A core is split or spread over 8 Å, so its parts lie nearer to the other dislocation than its middle does, and its energy depends on this cell more than a compact one's.", "The DFT code warned of uneven_filling in the dielectric-dependent r²SCAN hybrid.", "So whatever happens over about 5 Å from a core may owe more to the cell than to a lone dislocation."]}, "run_times": ["r²SCAN relaxations of a clean dipole's atoms and cell, in the DFT code, 2 runs (280 atoms): 473 to 702 s each on 16 vCPUs (AMD EPYC).", "r²SCAN band edges of a clean dipole, in the DFT code, 2 runs (280 atoms): 35 to 45 s each on 16 vCPUs (AMD EPYC).", "r²SCAN band edges of a clean dipole, in the DFT code (280 atoms): 18 s on one H200.", "r²SCAN single point of a clean dipole, with a search for lower electronic states, in the DFT code (280 atoms): 613 s on 16 vCPUs (AMD EPYC).", "HSE06 single point of a clean dipole, with a search for lower electronic states, in the DFT code (280 atoms): 61 s on one H200.", "dielectric-dependent r²SCAN hybrid single point of a clean dipole, with a search for lower electronic states, in the DFT code (280 atoms): 61 s on one H200.", "a search for other forms of the cores, with the learned potential PET-MAD, 2 runs (280 atoms): 332 to 753 s each on 16 vCPUs (AMD EPYC, Intel Xeon).", "r²SCAN single point of the perfect supercell, with a search for lower electronic states, in the DFT code (280 atoms): 187 s on 16 vCPUs (AMD EPYC).", "HSE06 single point of the perfect supercell, with a search for lower electronic states, in the DFT code (280 atoms): 19 s on one H200.", "dielectric-dependent r²SCAN hybrid single point of the perfect supercell, with a search for lower electronic states, in the DFT code (280 atoms): 26 s on one H200."]}